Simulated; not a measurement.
{"material": "F-43m InP(110) on F-43m BAs(110)", "family": "junctions of semiconductors and insulators", "design": {"substrate": "BAs", "film": "InP", "fit": 1}, "method": "One abrupt interface between two stoichiometric slabs in vacuum, at 0 K, with the film strained to the substrate. Indices are on the axes of each space group's standard setting. Each crystal was relaxed beforehand in r²SCAN+rVV10 in VASP. The learned potential PET-MAD ranked its faces and endings, and with D3 chose the arrangement, and but for magnetic metals and some other magnets set the film's thinning and inner displacements and each slab's far face, which DFT holds as they are. r²SCAN+rVV10 in our DFT code (PAW, 480 eV, dipole correction) relaxed up to 6 Å on each side of the interface, and the same atoms of each slab alone, for up to three pairs of endings. The values are those of the pair with the highest work of separation less the cost of its two cuts, which is the potential's less what the bare slabs gain in DFT. Band edges are those of the unstrained bulk crystals in HSE06, plus any spin–orbit shift from r²SCAN in VASP, lined up by the atoms' potentials in each slab's middle, and followed to the interface along any field there.", "check_against_measurements": {"summary": "The valence offsets were compared with published measurements on 103 pairs, whatever face was measured, and the conduction offsets on 40, many of them derived from measured gaps. They were 0.91 and 0.93 eV off (root mean square). Half of the valence offsets were within 0.38 eV, but 19 missed by over 1 eV, and the worst by 3.9 eV. Sorted afterwards, those with a face that is said to be made neutral by a partly filled plane, or with a warning of a field, did no better than predicting no change, and those with a gap of over 6 eV were about 1.2 eV off. The work and the dipole are unchecked. About a fifth of the library was added after this comparison: most of its magnets, ordered alloys and semimetals, every crystal of over 24 atoms, and those with Pr, Nd or a noble gas.", "properties": {"valence offset": {"bar": "missed, with a mean error in a change of 0.92 eV, against a bar of 0.35 and 1.76 for predicting no change", "least_change_taken_as_resolved": "0.95 eV"}, "conduction offset": {"bar": "missed, with a mean error in a change of 0.70 eV, against a bar of 0.35 and 1.42 for predicting no change", "least_change_taken_as_resolved": "0.95 eV"}}}, "known_limit": "Our DFT code often warns that a k-mesh, which is shifted off Γ, lacks the crystal's symmetry. For 107 bulk crystals with that warning, the HSE06 gaps were within 0.1 eV of VASP's. Its effect on the slabs is untested.", "warnings": ["Nothing tests how far the two crystals would react in time, or whether this interface could be grown. Other faces, endings or oxygen contents can give very different values."], "substrate": {"formula": "BAs", "space_group": "F-43m", "lattice_lengths_A": [4.78, 4.78, 4.78], "face": "(110)", "cells_in_the_ending": 1, "outer_planes_before_relaxing": "BAs, BAs at 1.7 Å", "on_the_relaxed_bare_face": "each element's outermost atom lies at a depth of 0.0 Å for As and 0.5 Å for B", "hse06_gap_eV": 1.75, "r2scan_rvv10_gap_without_spin_orbit_coupling_eV": 1.34, "spin_orbit_coupling_included": true, "bare_ionisation_energy_eV": 5.45, "bare_electron_affinity_eV": 3.69}, "film": {"formula": "InP", "space_group": "F-43m", "lattice_lengths_A": [5.886, 5.886, 5.886], "face": "(110)", "cells_in_the_ending": 1, "outer_planes_before_relaxing": "InP, InP at 2.1 Å", "on_the_relaxed_bare_face": "each element's outermost atom lies at a depth of 0.0 Å for P and 0.7 Å for In", "note": "The lattice lengths are the unstrained crystal's, and the bare levels the strained film's.", "hse06_gap_eV": 1.38, "r2scan_rvv10_gap_without_spin_orbit_coupling_eV": 1.06, "spin_orbit_coupling_included": true, "bare_ionisation_energy_eV": 5.6, "bare_electron_affinity_eV": 4.22}, "fit": "2 cells of InP(110) on 3 of BAs(110), with [001] along [1-1-2], in 48.5 Å² and 128 atoms; the film is strained by −0.5% and −0.5% in the plane and +0.5% along its normal", "values": {"valence_offset_eV": -0.89, "conduction_offset_eV": -1.26, "work_of_separation_J_per_m2": 1.43, "shortest_distance_across_A": 1.95, "interface_dipole_eV": -0.74, "alignment": "staggered (type II), with the lower conduction edge in InP and the higher valence edge in BAs"}, "standard_errors": {}, "definitions": {"valence_offset_eV": "The film's valence edge less the substrate's.", "conduction_offset_eV": "The film's conduction edge less the substrate's.", "work_of_separation_J_per_m2": "The energy to part the interface into two relaxed slabs, with the film still strained.", "shortest_distance_across_A": "The shortest distance between an atom of the substrate and one of the film.", "interface_dipole_eV": "How far joining raises the film's levels against the substrate's, from where a common vacuum level puts them."}, "search": ["the learned potential PET-MAD, with D3's dispersion, relaxed 32 placings, and has a work of separation of 1.44 J/m² for this one", "BAs ends, before relaxing and in one cell of its face, in BAs, BAs at 1.7 Å", "InP ends, before relaxing and in one cell of its face, in InP, InP at 2.1 Å"], "other_endings": [], "bonding": "shortest distance across 1.95 Å (P–B, the film's atom first); contacts within 1.17 times their covalent radii and 0.7 Å of both atoms' shortest: P–B 4.1 per nm² at 1.95–2.08 Å, In–B 2.1 per nm² at 2.29 Å, P–As 2.1 per nm² at 2.53 Å, In–As 4.1 per nm² at 2.53–2.84 Å", "structure": {"cell_A": [[3.38, 4.78, 0.0], [-6.761, 4.78, 0.0], [0.0, 0.0, 60.48]], "symbols": "B As B As B As B As B As B As B As B As B As B As B As B As B As B As B As B As B As B As B As B As B As B As B As B As B As B As B As B As B As B As B As B As B As B As B As B As B As B As B As B As B As B As In P In P In P In P In P In P In P In P In P In P In P In P In P In P In P In P In P In P In P In P In P In P", "substrate_atoms": 84, "positions_from_the_learned_potential_A": [[-1.69, 6.9, 8.24], [-3.38, 5.9, 7.71], [-3.38, 9.56, 9.54], [-5.07, 3.61, 9.55], [-1.69, 7.16, 11.26], [-3.38, 5.97, 11.24], [-3.38, 4.78, 12.93], [-1.69, 8.37, 12.93], [-1.69, 7.17, 14.62], [-3.38, 5.98, 14.62], [-3.38, 4.78, 16.31], [-5.07, 3.59, 16.31], [-1.69, 7.17, 18.0], [-3.38, 5.98, 18.0], [-3.38, 9.56, 19.69], [-5.07, 3.59, 19.69], [-1.69, 7.17, 21.38], [-3.38, 5.98, 21.38], [-3.38, 4.78, 23.07], [-5.07, 3.59, 23.07], [-1.69, 7.17, 24.76], [-3.38, 5.98, 24.76], [-3.36, 4.78, 26.43], [-5.05, 3.59, 26.44], [-1.66, 7.2, 28.14], [-3.33, 6.01, 28.08], [-3.44, 4.98, 29.84], [-5.07, 3.79, 29.71], [-5.07, 6.9, 8.24], [-0.0, 1.12, 7.71], [-0.0, 4.78, 9.54], [1.69, 3.61, 9.55], [-5.07, 7.16, 11.26], [0.0, 1.19, 11.24], [0.0, 0.0, 12.93], [1.69, 3.59, 12.93], [1.69, 2.39, 14.62], [0.0, 1.2, 14.62], [0.0, 0.0, 16.31], [1.69, 3.59, 16.31], [-5.07, 7.17, 18.0], [0.0, 1.2, 18.0], [-0.0, 4.78, 19.69], [1.69, 3.59, 19.69], [1.69, 2.39, 21.38], [0.0, 1.2, 21.38], [0.0, 0.0, 23.07], [1.69, 3.59, 23.07], [-5.07, 7.17, 24.76], [-0.0, 1.2, 24.76], [3.37, 4.77, 26.44], [1.68, 3.59, 26.43], [-5.06, 7.11, 28.06], [-0.05, 1.22, 28.1], [3.32, 4.79, 29.74], [1.8, 3.42, 29.77], [-1.69, 2.12, 8.24], [-0.0, 5.9, 7.71], [-3.38, 4.78, 9.54], [-1.69, 3.61, 9.55], [-1.69, 2.38, 11.26], [0.0, 5.97, 11.24], [0.0, 4.78, 12.93], [-1.69, 3.59, 12.93], [-1.69, 2.39, 14.62], [0.0, 5.98, 14.62], [0.0, 4.78, 16.31], [-1.69, 3.59, 16.31], [-1.69, 2.39, 18.0], [0.0, 5.98, 18.0], [-3.38, 4.78, 19.69], [-1.69, 3.59, 19.69], [-1.69, 2.39, 21.38], [0.0, 5.98, 21.38], [0.0, 4.78, 23.07], [-1.69, 3.59, 23.07], [-1.69, 2.39, 24.76], [-0.0, 5.98, 24.76], [-0.01, 4.77, 26.48], [-1.7, 3.57, 26.45], [-1.74, 2.41, 28.15], [0.01, 5.92, 28.23], [-0.04, 4.57, 29.98], [-1.78, 3.53, 29.91], [1.98, 4.81, 52.11], [-0.42, 4.99, 52.77], [-1.16, 3.95, 50.53], [-0.32, 1.55, 50.43], [2.21, 5.14, 48.33], [-0.34, 5.12, 48.39], [-1.16, 3.96, 46.27], [-0.32, 1.56, 46.27], [2.22, 5.15, 44.18], [-0.32, 5.15, 44.18], [-1.16, 3.96, 42.09], [-0.32, 1.56, 42.09], [2.22, 5.15, 40.0], [-0.32, 5.15, 40.0], [-1.16, 3.96, 37.91], [-0.32, 1.56, 37.91], [2.19, 5.12, 35.85], [-0.34, 5.16, 35.84], [-1.1, 4.02, 33.71], [-0.3, 1.64, 33.85], [-0.93, 1.29, 31.46], [0.02, 5.31, 31.78], [-1.4, 7.2, 52.11], [-3.8, 7.38, 52.77], [-4.54, 6.34, 50.53], [-3.7, 3.94, 50.43], [-1.17, 7.53, 48.33], [-3.72, 7.51, 48.39], [-4.54, 6.35, 46.27], [-3.7, 3.95, 46.27], [-1.16, 7.54, 44.18], [-3.7, 7.54, 44.18], [-4.54, 6.35, 42.09], [-3.7, 3.95, 42.09], [-1.16, 7.54, 40.0], [-3.7, 7.54, 40.0], [-4.54, 6.35, 37.91], [-3.7, 3.95, 37.91], [-1.16, 7.54, 35.87], [-3.69, 7.51, 35.75], [-4.59, 6.19, 33.73], [-3.7, 3.84, 33.74], [-1.48, 7.3, 31.88], [-3.91, 6.45, 31.21]], "relaxed_positions_A": [[-1.69, 6.9, 8.24], [-3.38, 5.9, 7.71], [-3.38, 9.56, 9.54], [-5.07, 3.61, 9.55], [-1.69, 7.16, 11.26], [-3.38, 5.97, 11.24], [-3.38, 4.78, 12.93], [-1.69, 8.37, 12.93], [-1.69, 7.17, 14.62], [-3.38, 5.98, 14.62], [-3.38, 4.78, 16.31], [-5.07, 3.59, 16.31], [-1.69, 7.17, 18.0], [-3.38, 5.98, 18.0], [-3.38, 9.56, 19.69], [-5.07, 3.59, 19.69], [-1.69, 7.17, 21.38], [-3.38, 5.98, 21.38], [-3.38, 4.78, 23.07], [-5.07, 3.59, 23.07], [-1.69, 7.17, 24.76], [-3.38, 5.98, 24.76], [-3.36, 4.78, 26.44], [-5.05, 3.59, 26.45], [-1.66, 7.21, 28.15], [-3.33, 6.01, 28.1], [-3.43, 4.98, 29.87], [-5.07, 3.78, 29.75], [-5.07, 6.9, 8.24], [-0.0, 1.12, 7.71], [-0.0, 4.78, 9.54], [1.69, 3.61, 9.55], [-5.07, 7.16, 11.26], [0.0, 1.19, 11.24], [0.0, 0.0, 12.93], [1.69, 3.59, 12.93], [1.69, 2.39, 14.62], [0.0, 1.2, 14.62], [0.0, 0.0, 16.31], [1.69, 3.59, 16.31], [-5.07, 7.17, 18.0], [0.0, 1.2, 18.0], [0.0, 4.78, 19.69], [1.69, 3.59, 19.69], [1.69, 2.39, 21.38], [0.0, 1.2, 21.38], [0.0, 0.0, 23.07], [1.69, 3.59, 23.07], [-5.07, 7.17, 24.76], [0.0, 1.2, 24.76], [3.37, 4.78, 26.44], [1.68, 3.59, 26.44], [-5.06, 7.12, 28.07], [-0.04, 1.22, 28.1], [3.32, 4.81, 29.77], [1.8, 3.44, 29.76], [-1.69, 2.12, 8.24], [-0.0, 5.9, 7.71], [-3.38, 4.78, 9.54], [-1.69, 3.61, 9.55], [-1.69, 2.38, 11.26], [0.0, 5.97, 11.24], [0.0, 4.78, 12.93], [-1.69, 3.59, 12.93], [-1.69, 2.39, 14.62], [0.0, 5.98, 14.62], [0.0, 4.78, 16.31], [-1.69, 3.59, 16.31], [-1.69, 2.39, 18.0], [0.0, 5.98, 18.0], [-3.38, 4.78, 19.69], [-1.69, 3.59, 19.69], [-1.69, 2.39, 21.38], [0.0, 5.98, 21.38], [0.0, 4.78, 23.07], [-1.69, 3.59, 23.07], [-1.69, 2.39, 24.76], [0.0, 5.98, 24.76], [-0.01, 4.78, 26.48], [-1.7, 3.58, 26.46], [-1.74, 2.41, 28.16], [0.01, 5.93, 28.23], [-0.03, 4.58, 29.98], [-1.76, 3.53, 29.93], [1.97, 4.81, 52.12], [-0.44, 4.99, 52.78], [-1.18, 3.95, 50.55], [-0.33, 1.55, 50.45], [2.2, 5.14, 48.35], [-0.35, 5.12, 48.41], [-1.17, 3.96, 46.29], [-0.33, 1.56, 46.29], [2.21, 5.16, 44.2], [-0.33, 5.15, 44.2], [-1.17, 3.96, 42.11], [-0.33, 1.56, 42.11], [2.21, 5.16, 40.02], [-0.33, 5.15, 40.02], [-1.17, 3.96, 37.92], [-0.33, 1.56, 37.92], [2.15, 5.12, 35.86], [-0.37, 5.15, 35.84], [-1.1, 4.02, 33.67], [-0.3, 1.64, 33.89], [-0.89, 1.31, 31.47], [0.04, 5.34, 31.77], [-1.41, 7.2, 52.12], [-3.82, 7.38, 52.78], [-4.56, 6.34, 50.55], [-3.71, 3.94, 50.45], [-1.18, 7.53, 48.35], [-3.73, 7.51, 48.41], [-4.55, 6.35, 46.29], [-3.71, 3.95, 46.29], [-1.17, 7.55, 44.2], [-3.71, 7.54, 44.2], [-4.55, 6.35, 42.11], [-3.71, 3.95, 42.11], [-1.17, 7.55, 40.02], [-3.71, 7.54, 40.02], [-4.55, 6.35, 37.92], [-3.71, 3.95, 37.92], [-1.16, 7.55, 35.87], [-3.69, 7.52, 35.78], [-4.59, 6.18, 33.77], [-3.71, 3.84, 33.75], [-1.55, 7.27, 31.92], [-3.95, 6.44, 31.25]], "largest_force_eV_per_A": 0.015}, "run_times": ["structure search with the learned potential PET-MAD and D3 (128 atoms): 222 s on 16 vCPUs (AMD EPYC).", "r²SCAN+rVV10 potentials and edges of a bulk crystal in our DFT code, 2 runs (2 atoms): 4 to 13 s each on 16 vCPUs (AMD EPYC, Intel Xeon).", "HSE06 band edges of a bulk crystal in our DFT code, 2 runs (2 atoms): 8 to 19 s each on 16 vCPUs (Intel Xeon).", "r²SCAN+rVV10 relaxation of a slab in our DFT code, 3 runs (44 to 128 atoms): 40 to 263 s each on 16 vCPUs (AMD EPYC, Intel Xeon).", "r²SCAN+rVV10 single point of a slab in our DFT code, 3 runs (44 to 128 atoms): 19 to 148 s each on 16 vCPUs (AMD EPYC)."]}